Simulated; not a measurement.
{"material": "P4/nmm Bi₂OS₂(001) on P-4m2 AlInP₂(001) [zincblende (100)]", "family": "junctions of semiconductors and insulators", "design": {"substrate": "AlInP2", "film": "Bi2OS2", "fit": 1}, "method": "One abrupt interface between two stoichiometric slabs in vacuum, at 0 K, with the film strained to the substrate. Indices are on the axes of each space group's standard setting. Each crystal was relaxed beforehand in r²SCAN+rVV10 in VASP. The learned potential PET-MAD ranked its faces and endings, and with D3 chose the arrangement, and but for magnetic metals and some other magnets set the film's thinning and inner displacements and each slab's far face, which DFT holds as they are. r²SCAN+rVV10 in our DFT code (PAW, 480 eV, dipole correction) relaxed up to 6 Å on each side of the interface, and the same atoms of each slab alone, for up to three pairs of endings. The values are those of the pair with the highest work of separation less the cost of its two cuts, which is the potential's less what the bare slabs gain in DFT. Band edges are those of the unstrained bulk crystals in HSE06, plus any spin–orbit shift, lined up by the atoms' potentials in each slab's middle, and followed to the interface along any field there. The spin–orbit shifts of Bi₂OS₂ are HSE06's own, on that build. They're how far the whole zone's edges move, against the mean potential, when the coupling is turned on. The spin–orbit shifts of AlInP₂ are from r²SCAN in VASP.", "check_against_measurements": {"summary": "The valence offsets were compared with published measurements on 103 pairs, whatever face was measured, and the conduction offsets on 40, many of them derived from measured gaps. They were 0.91 and 0.93 eV off (root mean square). Half of the valence offsets were within 0.38 eV, but 19 missed by over 1 eV, and the worst by 3.9 eV. Sorted afterwards, those with a face that is said to be made neutral by a partly filled plane, or with a warning of a field, did no better than predicting no change, and those with a gap of over 6 eV were about 1.2 eV off. The work and the dipole are unchecked. About a fifth of the library was added after this comparison: most of its magnets, ordered alloys and semimetals, every crystal of over 24 atoms, and those with Pr, Nd or a noble gas.", "properties": {"valence offset": {"bar": "missed, with a mean error in a change of 0.92 eV, against a bar of 0.35 and 1.76 for predicting no change", "least_change_taken_as_resolved": "0.95 eV"}, "conduction offset": {"bar": "missed, with a mean error in a change of 0.70 eV, against a bar of 0.35 and 1.42 for predicting no change", "least_change_taken_as_resolved": "0.95 eV"}}}, "warnings": ["Under this face, AlInP₂'s ordered cell has planes with unlike shares of In and Al, where a random alloy's are alike. So its bare levels and the values belong to this ordering and ending, and needn't be the alloy's.", "AlInP₂ is a small ordered cell, which stands for a crystal whose mixed atoms are usually disordered. Its gap and band edges may differ from a random one's by a few tenths of an eV.", "Nothing tests how far the two crystals would react in time, or whether this interface could be grown. Other faces, endings or oxygen contents can give very different values."], "caution": "Some of these results are doubtful; see the notes after them.", "substrate": {"formula": "AlInP2", "space_group": "P-4m2", "lattice_lengths_A": [4.0, 4.0, 5.688], "face": "(001)", "cells_in_the_ending": 2, "outer_planes_before_relaxing": "In, P₂ at 1.5 Å, Al₂ at 2.8 Å", "on_the_relaxed_bare_face": "each element's outermost atom lies at a depth of 0.0 Å for In, 0.3 Å for P and 1.7 Å for Al", "hse06_gap_eV": 2.19, "r2scan_rvv10_gap_without_spin_orbit_coupling_eV": 1.84, "spin_orbit_coupling_included": true, "bare_ionisation_energy_eV": 5.24, "bare_electron_affinity_eV": 3.06}, "film": {"formula": "Bi2OS2", "space_group": "P4/nmm", "lattice_lengths_A": [3.951, 3.951, 13.92], "face": "(001)", "cells_in_the_ending": 1, "outer_planes_before_relaxing": "S, Bi at 0.4 Å, S at 2.9 Å", "on_the_relaxed_bare_face": "each element's outermost atom lies at a depth of 0.0 Å for S, 0.3 Å for Bi and 5.3 Å for O", "note": "The lattice lengths are the unstrained crystal's, and the bare levels the strained film's.", "hse06_gap_eV": 0.66, "r2scan_rvv10_gap_without_spin_orbit_coupling_eV": 1.16, "spin_orbit_coupling_included": true, "bare_ionisation_energy_eV": 5.39, "bare_electron_affinity_eV": 4.73}, "fit": "2 cells of Bi₂OS₂(001) on 2 of AlInP₂(001), with [1-10] along [110], in 32.0 Å² and 72 atoms; the film is strained by +1.2% and +1.2% in the plane and −0.8% along its normal", "values": {"valence_offset_eV": -0.64, "conduction_offset_eV": -2.16, "work_of_separation_J_per_m2": 0.64, "shortest_distance_across_A": 2.96, "interface_dipole_eV": -0.49, "alignment": "staggered (type II), with the lower conduction edge in Bi₂OS₂ and the higher valence edge in AlInP₂"}, "standard_errors": {}, "definitions": {"valence_offset_eV": "The film's valence edge less the substrate's.", "conduction_offset_eV": "The film's conduction edge less the substrate's.", "work_of_separation_J_per_m2": "The energy to part the interface into two relaxed slabs, with the film still strained.", "shortest_distance_across_A": "The shortest distance between an atom of the substrate and one of the film.", "interface_dipole_eV": "How far joining raises the film's levels against the substrate's, from where a common vacuum level puts them."}, "search": ["the learned potential PET-MAD, with D3's dispersion, relaxed 32 placings, and has a work of separation of 0.70 J/m² for this one", "AlInP₂(001) is made neutral by a partly filled outer plane, and ends, before relaxing and in 2 cells of its face, in In, P₂ at 1.5 Å, Al₂ at 2.8 Å", "Bi₂OS₂ ends, before relaxing and in one cell of its face, in S, Bi at 0.4 Å, S at 2.9 Å", "AlInP₂'s indices are on its ordered cell's axes, and its (001) is the (100) face of its parent zincblende"], "other_endings": [], "bonding": "shortest distance across 2.96 Å (S–In, the film's atom first); contacts within 1.17 times their covalent radii and 0.7 Å of both atoms' shortest: none", "structure": {"cell_A": [[4.0, 4.0, 0.0], [-4.0, 4.0, 0.0], [0.0, 0.0, 61.44]], "symbols": "In P P Al Al P P In In P P Al Al P P In In P P Al Al P P In In P P Al Al P P In S Bi S Bi O O Bi S Bi S S Bi S Bi O O Bi S Bi S S Bi S Bi O O Bi S Bi S S Bi S Bi O O Bi S Bi S", "substrate_atoms": 32, "positions_from_the_learned_potential_A": [[-0.0, 0.01, 6.9], [-0.0, 5.65, 7.21], [-0.0, 2.36, 7.21], [2.0, 2.0, 8.57], [2.0, 6.0, 8.56], [2.02, 4.0, 9.89], [-2.02, 4.0, 9.88], [0.0, 0.0, 11.43], [0.0, 4.0, 11.43], [-0.0, 6.0, 12.98], [0.0, 2.0, 12.98], [2.0, 2.0, 14.27], [2.0, 6.0, 14.27], [2.0, 4.0, 15.57], [-2.0, 4.0, 15.57], [0.0, 0.0, 17.12], [0.0, 4.0, 17.12], [-0.0, 6.0, 18.67], [0.0, 2.0, 18.67], [2.0, 2.0, 19.96], [2.0, 6.0, 19.96], [2.0, 4.0, 21.26], [-2.0, 4.0, 21.26], [-0.0, 0.0, 22.84], [0.0, 4.0, 22.8], [-0.0, 5.97, 24.35], [0.0, 2.03, 24.35], [2.0, 2.0, 25.67], [2.0, 6.0, 25.67], [2.33, 4.0, 26.98], [-2.33, 4.0, 26.98], [-0.0, 4.0, 27.6], [2.02, 4.03, 54.54], [0.0, 2.02, 54.25], [0.01, 2.02, 51.77], [2.01, 4.02, 50.46], [0.01, 4.02, 49.22], [2.01, 2.02, 49.23], [0.01, 2.02, 47.99], [2.01, 4.02, 46.65], [2.01, 4.02, 44.15], [0.01, 2.02, 43.82], [2.01, 4.02, 40.82], [0.02, 2.02, 40.49], [0.02, 2.02, 37.99], [2.01, 4.02, 36.65], [0.01, 4.02, 35.41], [2.01, 2.02, 35.41], [0.01, 2.02, 34.17], [2.04, 4.02, 32.82], [2.09, 4.01, 30.31], [0.01, 2.24, 29.87], [-1.98, 4.03, 54.54], [0.0, 6.02, 54.25], [0.01, 6.02, 51.77], [-1.99, 4.02, 50.46], [0.01, 0.02, 49.22], [-1.99, 2.02, 49.23], [0.01, 6.02, 47.99], [-1.99, 4.02, 46.65], [-1.99, 4.02, 44.15], [0.01, 6.02, 43.82], [-1.99, 4.02, 40.82], [0.02, 6.02, 40.49], [0.02, 6.02, 37.99], [-1.99, 4.02, 36.65], [0.01, 0.02, 35.41], [-1.99, 2.02, 35.41], [0.01, 6.02, 34.17], [-2.01, 4.02, 32.82], [-2.07, 4.01, 30.32], [-0.0, 5.77, 29.86]], "relaxed_positions_A": [[-0.0, 0.01, 6.9], [-0.0, 5.65, 7.21], [-0.0, 2.36, 7.21], [2.0, 2.0, 8.57], [2.0, 6.0, 8.56], [2.02, 4.0, 9.89], [-2.02, 4.0, 9.88], [0.0, 0.0, 11.43], [0.0, 4.0, 11.43], [0.0, 6.0, 12.98], [0.0, 2.0, 12.98], [2.0, 2.0, 14.27], [2.0, 6.0, 14.27], [2.0, 4.0, 15.57], [-2.0, 4.0, 15.57], [0.0, 0.0, 17.12], [0.0, 4.0, 17.12], [0.0, 6.0, 18.67], [0.0, 2.0, 18.67], [2.0, 2.0, 19.96], [2.0, 6.0, 19.96], [2.0, 4.0, 21.26], [-2.0, 4.0, 21.26], [-0.0, 0.0, 22.82], [-0.0, 4.0, 22.79], [0.0, 5.98, 24.35], [0.0, 2.02, 24.35], [2.0, 2.0, 25.66], [2.0, 6.0, 25.66], [2.35, 4.0, 26.99], [-2.35, 4.0, 26.99], [-0.0, 4.0, 27.55], [2.02, 4.03, 54.54], [0.0, 2.01, 54.25], [0.01, 2.02, 51.77], [2.01, 4.01, 50.46], [0.01, 4.01, 49.22], [2.01, 2.01, 49.23], [0.01, 2.02, 47.99], [2.01, 4.01, 46.65], [2.01, 4.01, 44.15], [0.01, 2.02, 43.82], [2.01, 4.02, 40.82], [0.01, 2.02, 40.49], [0.01, 2.02, 37.99], [2.01, 4.01, 36.65], [0.01, 4.01, 35.41], [2.01, 2.01, 35.41], [0.01, 2.02, 34.17], [2.04, 4.01, 32.83], [2.08, 4.01, 30.31], [0.0, 2.19, 29.9], [-1.98, 4.03, 54.54], [0.0, 6.01, 54.25], [0.01, 6.01, 51.77], [-1.99, 4.01, 50.46], [0.01, 0.01, 49.22], [-1.99, 2.01, 49.23], [0.01, 6.01, 47.99], [-1.99, 4.01, 46.65], [-1.99, 4.01, 44.15], [0.01, 6.01, 43.82], [-1.99, 4.02, 40.82], [0.01, 6.02, 40.49], [0.01, 6.01, 37.99], [-1.99, 4.01, 36.65], [0.01, 0.01, 35.41], [-1.99, 2.01, 35.41], [0.01, 6.01, 34.17], [-2.01, 4.01, 32.83], [-2.06, 4.01, 30.32], [0.0, 5.82, 29.89]], "largest_force_eV_per_A": 0.036}, "notes_on_the_results": {"warnings": ["AlInP₂'s bare levels, and so the dipole, are those of its partly filled plane, and may be far from a real surface's. So may the line-up, where the crystals hardly bond.", "The comparison with measurements had no search of the whole zone, and took every spin–orbit shift from r²SCAN, so it doesn't test how the edges of Bi₂OS₂ are found here."]}, "run_times": ["structure search with the learned potential PET-MAD and D3 (72 atoms): 111 s on 16 vCPUs (Intel Xeon).", "r²SCAN+rVV10 potentials and edges of a bulk crystal in our DFT code, 2 runs (4 to 10 atoms): 5 s each on 16 vCPUs (AMD EPYC).", "HSE06 band edges of a bulk crystal in our DFT code, 2 runs (4 to 10 atoms): 7 to 9 s each on 16 vCPUs (AMD EPYC).", "r²SCAN+rVV10 relaxation of a slab in our DFT code, 3 runs (32 to 72 atoms): 34 to 138 s each on 16 vCPUs (AMD EPYC, Intel Xeon).", "r²SCAN+rVV10 single point of a slab in our DFT code, 3 runs (32 to 72 atoms): 14 to 84 s each on 16 vCPUs (AMD EPYC, Intel Xeon).", "HSE06 band edges of AlInP₂, at listed points and over the zone, in our DFT code (4 atoms): 9 s on 16 vCPUs (AMD EPYC).", "HSE06 band edges of Bi₂OS₂, at listed points and over the zone, in our DFT code (10 atoms): 23 s on 16 vCPUs (Intel Xeon).", "HSE06 band edges of Bi₂OS₂ over the zone, without and with spin–orbit coupling, each started from r²SCAN, in our DFT code (10 atoms): 63 s on 16 vCPUs (Intel Xeon)."]}